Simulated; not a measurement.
{"material": "amorphous Al₆₉Si₂₀Y₁₁ oxide", "family": "silicate, aluminate and oxynitride glasses", "design": {"Al": 69, "Mg": 0, "Sr": 0, "La": 0, "Y": 11, "Sc": 0, "Ta": 0, "Ti": 0, "nitrogen": 0}, "nominal_atomic_percent": {"Al": 26.54, "Si": 7.69, "Y": 4.23, "O": 61.54}, "method": "One small cell of this glass, which a learned potential quenched from the melt. r²SCAN in the DFT code relaxed the atoms without spin, in a cell whose volume the potential had set, and HSE06 was run on the result. A gap lies between a cell's highest filled and lowest empty levels at Γ, so tail and defect states count. The formation energy is from the elements' crystals and O₂ and N₂ molecules, with no correction. The quench is many orders of magnitude faster than any real melt's, and the glass has no hydrogen or pores, so a deposited film may be denser or lighter. This composition may crystallise or unmix when it is really melted.", "check_against_measurements": "None of these values has been checked against measurements.", "atoms_in_the_cell": {"Al": 20, "O": 48, "Si": 6, "Y": 4}, "shows_crystalline_order": false, "formation_energy_ev_per_atom": -3.167, "r2scan_gap_ev": 4.306, "hse06_gap_ev": 5.401, "relaxation": {"converged": true, "steps": 5, "energy_change_ev": -0.075, "largest_force_left_ev_per_angstrom": 0.042}, "structure_from_the_learned_potential": {"cubic_cell_side_angstrom": 9.903, "positions_angstrom": {"Al": [[4.143, 0.111, 2.627], [8.837, 0.869, 7.823], [7.034, 8.495, 6.136], [9.585, 4.956, 7.717], [9.362, 1.141, 4.549], [5.407, 5.036, 9.839], [7.521, 3.843, 1.515], [7.476, 2.704, 6.591], [3.836, 5.539, 2.62], [1.776, 1.972, 2.596], [9.653, 3.999, 3.445], [8.135, 5.766, 5.621], [7.296, 1.644, 2.879], [8.462, 8.261, 3.458], [6.411, 1.949, 9.628], [5.68, 4.06, 4.379], [1.799, 2.942, 7.707], [2.163, 8.998, 8.133], [5.376, 1.059, 5.027], [3.818, 2.08, 0.12]], "O": [[8.466, 9.082, 7.102], [1.199, 0.997, 4.215], [8.282, 0.094, 3.646], [4.042, 4.284, 3.865], [5.252, 3.207, 0.113], [6.04, 2.659, 5.517], [2.68, 8.947, 2.693], [5.751, 0.911, 3.317], [2.126, 0.424, 9.322], [8.985, 6.52, 7.035], [0.218, 5.283, 9.305], [2.383, 6.358, 3.284], [7.351, 1.862, 8.155], [2.771, 3.123, 9.094], [8.99, 4.641, 2.019], [5.19, 8.947, 1.617], [3.726, 6.074, 6.034], [3.804, 5.22, 0.901], [6.263, 5.323, 5.569], [0.809, 7.898, 8.218], [7.163, 4.88, 0.22], [5.683, 6.87, 0.35], [3.701, 0.712, 4.572], [5.038, 0.837, 9.439], [5.222, 6.563, 2.956], [3.363, 1.583, 1.839], [8.14, 7.67, 9.243], [6.009, 7.389, 7.053], [8.759, 2.491, 3.649], [4.965, 5.241, 8.126], [8.237, 4.231, 6.84], [1.433, 3.511, 3.35], [0.165, 7.844, 2.96], [6.602, 3.556, 2.997], [2.04, 9.694, 6.521], [0.357, 2.098, 8.358], [1.314, 4.551, 7.138], [2.399, 2.383, 6.147], [6.041, 9.868, 6.128], [7.486, 7.646, 2.15], [9.536, 5.154, 4.726], [7.486, 2.032, 1.14], [8.804, 1.556, 6.141], [0.679, 1.706, 1.288], [3.442, 7.907, 8.554], [1.499, 7.117, 0.962], [9.326, 0.149, 9.374], [7.825, 7.493, 4.919]], "Si": [[1.736, 7.666, 2.484], [2.345, 0.917, 5.442], [5.16, 6.007, 6.714], [0.685, 1.101, 9.72], [9.127, 7.849, 8.012], [5.885, 7.496, 1.843]], "Y": [[2.391, 5.915, 9.195], [9.124, 6.496, 0.884], [2.185, 4.885, 5.052], [5.392, 8.602, 8.987]]}}, "structure_relaxed_by_dft": {"cubic_cell_side_angstrom": 9.903, "positions_angstrom": {"Al": [[4.126, 0.111, 2.614], [8.847, 0.868, 7.836], [7.031, 8.507, 6.119], [9.577, 4.936, 7.737], [9.366, 1.137, 4.544], [5.425, 5.042, 9.839], [7.533, 3.856, 1.51], [7.469, 2.683, 6.584], [3.832, 5.532, 2.621], [1.78, 1.982, 2.585], [9.656, 3.997, 3.439], [8.141, 5.765, 5.625], [7.304, 1.65, 2.865], [8.462, 8.249, 3.454], [6.403, 1.957, 9.631], [5.684, 4.089, 4.371], [1.794, 2.949, 7.709], [2.157, 8.993, 8.138], [5.382, 1.076, 4.996], [3.825, 2.09, 0.114]], "O": [[8.464, 9.075, 7.102], [1.204, 0.995, 4.216], [8.28, 0.083, 3.66], [4.035, 4.284, 3.879], [5.258, 3.212, 0.125], [6.039, 2.669, 5.502], [2.672, 8.947, 2.676], [5.749, 0.932, 3.291], [2.117, 0.412, 9.329], [8.985, 6.505, 7.037], [0.216, 5.269, 9.32], [2.381, 6.355, 3.279], [7.35, 1.848, 8.151], [2.762, 3.123, 9.099], [9.008, 4.623, 2.006], [5.18, 8.939, 1.636], [3.729, 6.062, 6.052], [3.8, 5.224, 0.902], [6.274, 5.335, 5.562], [0.8, 7.905, 8.217], [7.178, 4.892, 0.219], [5.663, 6.869, 0.369], [3.704, 0.723, 4.578], [5.043, 0.829, 9.443], [5.225, 6.537, 2.96], [3.365, 1.587, 1.838], [8.122, 7.644, 9.23], [5.993, 7.415, 7.046], [8.755, 2.486, 3.653], [4.99, 5.254, 8.13], [8.242, 4.205, 6.831], [1.434, 3.506, 3.369], [0.168, 7.834, 2.971], [6.611, 3.579, 2.994], [2.032, 9.714, 6.529], [0.359, 2.093, 8.353], [1.304, 4.553, 7.133], [2.407, 2.392, 6.151], [6.062, 9.89, 6.085], [7.476, 7.636, 2.155], [9.533, 5.163, 4.706], [7.492, 2.047, 1.136], [8.824, 1.546, 6.147], [0.68, 1.71, 1.283], [3.445, 7.908, 8.56], [1.495, 7.117, 0.961], [9.327, 0.149, 9.379], [7.815, 7.486, 4.913]], "Si": [[1.731, 7.657, 2.478], [2.343, 0.929, 5.446], [5.171, 6.018, 6.72], [0.688, 1.096, 9.715], [9.114, 7.838, 8.012], [5.875, 7.486, 1.855]], "Y": [[2.388, 5.907, 9.22], [9.122, 6.495, 0.885], [2.184, 4.914, 5.066], [5.391, 8.573, 9.012]]}}, "run_times": ["a learned potential's quench at 7 K/ps in LAMMPS, 4 melts to a run, 4 runs (403 atoms): 3,285 to 4,091 s each on 4 vCPUs (AMD EPYC).", "a learned potential's quench of 6 small cells in LAMMPS (78 atoms): 260 s on 4 vCPUs (AMD EPYC).", "r²SCAN relaxation, 6 runs (78 atoms): 17 to 35 s each on 16 vCPUs (AMD EPYC, Intel Xeon).", "r²SCAN single point, 6 runs (78 atoms): 5 to 8 s each on 16 vCPUs (AMD EPYC, Intel Xeon).", "HSE06 single point, 6 runs (78 atoms): 9 to 49 s each on 16 vCPUs (AMD EPYC, Intel Xeon)."]}